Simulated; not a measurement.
{"formula": "Sr3Ga2S6", "space_group": "C2/c", "property": "infrared spectrum", "method": {"name": "r²SCAN, from the harmonic vibrations at Γ and the Born charges", "program": "dft", "known_error": "In our tests of r²SCAN on 200 measured infrared and Raman lines of 41 crystals, half of the frequencies were within 1.6% and nine in ten within 7%, soft ones worst, but no intensity was compared with a measurement."}, "notes": ["By symmetry, the optical modes are 16Ag + 17Bg, seen in Raman spectra alone; and 15Au + 15Bu, seen in infrared spectra alone.", "Only a few kinds of bond are examined in naming a mode's motion, so it may also stretch others.", "The lines are at their harmonic, transverse frequencies. Stability away from Γ wasn't calculated. Intensities are areas, averaged over directions and for a mole of the formula as it's written. A relative one has the largest as 100, and is null where symmetry forbids the line. Brackets give the direction of the field that is absorbed. Only the main shares of the kinetic energy are given.", "The remaining notes are on the crystal's structure and ground state.", "The gap in r²SCAN is typically 20 to 30% too narrow, by our tests."], "caution": "Some of these results are doubtful; see the notes after them.", "values": {"infrared_active_lines": 30, "strongest_line_cm-1": 385, "its_intensity_km_per_mol": 509, "total_intensity_km_per_mol": 3669, "highest_polar_longitudinal_frequency_cm-1": 419, "lines": [{"frequency_cm-1": 54, "symmetry": "Bg", "relative_intensity": null, "raman_active": true, "kinetic_energy": "Sr 75%"}, {"frequency_cm-1": 57, "symmetry": "Bu (⊥ b)", "relative_intensity": 4, "raman_active": false, "kinetic_energy": "Sr 77%"}, {"frequency_cm-1": 60, "symmetry": "Au (∥ b)", "relative_intensity": 0, "raman_active": false, "kinetic_energy": "Sr 47%, S 36%, Ga 17%"}, {"frequency_cm-1": 69, "symmetry": "Ag", "relative_intensity": null, "raman_active": true, "kinetic_energy": "Sr 58%, Ga 24%, S 18%"}, {"frequency_cm-1": 69, "symmetry": "Bg", "relative_intensity": null, "raman_active": true, "kinetic_energy": "Sr 78%"}, {"frequency_cm-1": 72, "symmetry": "Bu (⊥ b)", "relative_intensity": 4, "raman_active": false, "kinetic_energy": "Sr 68%, S 17%"}, {"frequency_cm-1": 75, "symmetry": "Ag", "relative_intensity": null, "raman_active": true, "kinetic_energy": "Sr 72%, S 26%"}, {"frequency_cm-1": 81, "symmetry": "Bg", "relative_intensity": null, "raman_active": true, "kinetic_energy": "Sr 79%, S 17%"}, {"frequency_cm-1": 84, "symmetry": "Bu (⊥ b)", "relative_intensity": 16, "raman_active": false, "kinetic_energy": "Sr 79%"}, {"frequency_cm-1": 84, "symmetry": "Au (∥ b)", "relative_intensity": 5, "raman_active": false, "kinetic_energy": "Sr 51%, Ga 33%, S 16%"}, {"frequency_cm-1": 86, "symmetry": "Ag", "relative_intensity": null, "raman_active": true, "kinetic_energy": "Sr 69%, S 16%"}, {"frequency_cm-1": 89, "symmetry": "Au (∥ b)", "relative_intensity": 3, "raman_active": false, "kinetic_energy": "Ga 43%, S 30%, Sr 28%"}, {"frequency_cm-1": 94, "symmetry": "Au (∥ b)", "relative_intensity": 0, "raman_active": false, "kinetic_energy": "Sr 83%"}, {"frequency_cm-1": 96, "symmetry": "Bg", "relative_intensity": null, "raman_active": true, "kinetic_energy": "Sr 50%, Ga 29%, S 20%"}, {"frequency_cm-1": 100, "symmetry": "Ag", "relative_intensity": null, "raman_active": true, "kinetic_energy": "Sr 63%, Ga 23%"}, {"frequency_cm-1": 101, "symmetry": "Bg", "relative_intensity": null, "raman_active": true, "kinetic_energy": "Sr 40%, Ga 39%, S 22%"}, {"frequency_cm-1": 107, "symmetry": "Bu (⊥ b)", "relative_intensity": 12, "raman_active": false, "kinetic_energy": "Ga 42%, S 31%, Sr 26%", "motion": "shifts Ga₂S₆ groups"}, {"frequency_cm-1": 109, "symmetry": "Bg", "relative_intensity": null, "raman_active": true, "kinetic_energy": "Sr 45%, S 42%"}, {"frequency_cm-1": 110, "symmetry": "Au (∥ b)", "relative_intensity": 10, "raman_active": false, "kinetic_energy": "Sr 48%, S 31%, Ga 21%"}, {"frequency_cm-1": 110, "symmetry": "Bu (⊥ b)", "relative_intensity": 5, "raman_active": false, "kinetic_energy": "Sr 45%, Ga 33%, S 23%"}, {"frequency_cm-1": 114, "symmetry": "Ag", "relative_intensity": null, "raman_active": true, "kinetic_energy": "Sr 58%, Ga 32%"}, {"frequency_cm-1": 121, "symmetry": "Au (∥ b)", "relative_intensity": 21, "raman_active": false, "kinetic_energy": "Sr 56%, S 34%"}, {"frequency_cm-1": 121, "symmetry": "Bu (⊥ b)", "relative_intensity": 23, "raman_active": false, "kinetic_energy": "S 51%, Sr 45%"}, {"frequency_cm-1": 132, "symmetry": "Ag", "relative_intensity": null, "raman_active": true, "kinetic_energy": "S 66%, Sr 26%"}, {"frequency_cm-1": 137, "symmetry": "Bg", "relative_intensity": null, "raman_active": true, "kinetic_energy": "Sr 43%, S 42%, Ga 15%"}, {"frequency_cm-1": 141, "symmetry": "Bu (⊥ b)", "relative_intensity": 45, "raman_active": false, "kinetic_energy": "S 66%, Sr 28%"}, {"frequency_cm-1": 144, "symmetry": "Bg", "relative_intensity": null, "raman_active": true, "kinetic_energy": "S 54%, Sr 27%, Ga 19%"}, {"frequency_cm-1": 145, "symmetry": "Au (∥ b)", "relative_intensity": 10, "raman_active": false, "kinetic_energy": "S 50%, Ga 25%, Sr 25%"}, {"frequency_cm-1": 147, "symmetry": "Ag", "relative_intensity": null, "raman_active": true, "kinetic_energy": "Ga 39%, Sr 35%, S 26%"}, {"frequency_cm-1": 151, "symmetry": "Bg", "relative_intensity": null, "raman_active": true, "kinetic_energy": "S 73%, Sr 17%", "motion": "bends Ga₂S₆ groups"}, {"frequency_cm-1": 158, "symmetry": "Ag", "relative_intensity": null, "raman_active": true, "kinetic_energy": "S 78%, Ga 20%", "motion": "bends Ga₂S₆ groups"}, {"frequency_cm-1": 158, "symmetry": "Bu (⊥ b)", "relative_intensity": 45, "raman_active": false, "kinetic_energy": "S 82%", "motion": "bends Ga₂S₆ groups"}, {"frequency_cm-1": 162, "symmetry": "Bg", "relative_intensity": null, "raman_active": true, "kinetic_energy": "S 78%", "motion": "bends Ga₂S₆ groups"}, {"frequency_cm-1": 169, "symmetry": "Ag", "relative_intensity": null, "raman_active": true, "kinetic_energy": "S 63%, Ga 28%", "motion": "bends Ga₂S₆ groups"}, {"frequency_cm-1": 182, "symmetry": "Au (∥ b)", "relative_intensity": 0, "raman_active": false, "kinetic_energy": "S 96%", "motion": "bends Ga₂S₆ groups"}, {"frequency_cm-1": 189, "symmetry": "Bu (⊥ b)", "relative_intensity": 61, "raman_active": false, "kinetic_energy": "S 80%", "motion": "bends Ga₂S₆ groups"}, {"frequency_cm-1": 190, "symmetry": "Au (∥ b)", "relative_intensity": 80, "raman_active": false, "kinetic_energy": "S 83%", "motion": "bends Ga₂S₆ groups"}, {"frequency_cm-1": 190, "symmetry": "Bg", "relative_intensity": null, "raman_active": true, "kinetic_energy": "S 60%, Ga 24%, Sr 16%"}, {"frequency_cm-1": 192, "symmetry": "Ag", "relative_intensity": null, "raman_active": true, "kinetic_energy": "S 89%", "motion": "bends Ga₂S₆ groups"}, {"frequency_cm-1": 194, "symmetry": "Bg", "relative_intensity": null, "raman_active": true, "kinetic_energy": "S 63%, Ga 28%", "motion": "bends Ga₂S₆ groups"}, {"frequency_cm-1": 197, "symmetry": "Bu (⊥ b)", "relative_intensity": 17, "raman_active": false, "kinetic_energy": "S 83%", "motion": "bends Ga₂S₆ groups"}, {"frequency_cm-1": 201, "symmetry": "Ag", "relative_intensity": null, "raman_active": true, "kinetic_energy": "S 86%", "motion": "bends Ga₂S₆ groups"}, {"frequency_cm-1": 206, "symmetry": "Bu (⊥ b)", "relative_intensity": 33, "raman_active": false, "kinetic_energy": "S 72%", "motion": "bends Ga₂S₆ groups"}, {"frequency_cm-1": 214, "symmetry": "Bg", "relative_intensity": null, "raman_active": true, "kinetic_energy": "S 80%", "motion": "bends Ga₂S₆ groups"}, {"frequency_cm-1": 214, "symmetry": "Au (∥ b)", "relative_intensity": 0, "raman_active": false, "kinetic_energy": "S 90%", "motion": "bends Ga₂S₆ groups"}, {"frequency_cm-1": 221, "symmetry": "Au (∥ b)", "relative_intensity": 0, "raman_active": false, "kinetic_energy": "S 86%", "motion": "bends Ga₂S₆ groups"}, {"frequency_cm-1": 224, "symmetry": "Ag", "relative_intensity": null, "raman_active": true, "kinetic_energy": "S 81%, Ga 18%", "motion": "bends Ga₂S₆ groups"}, {"frequency_cm-1": 280, "symmetry": "Bg", "relative_intensity": null, "raman_active": true, "kinetic_energy": "S 86%", "motion": "stretches Ga–S antisymmetrically"}, {"frequency_cm-1": 284, "symmetry": "Bu (⊥ b)", "relative_intensity": 61, "raman_active": false, "kinetic_energy": "S 73%, Ga 27%", "motion": "stretches Ga–S"}, {"frequency_cm-1": 289, "symmetry": "Ag", "relative_intensity": null, "raman_active": true, "kinetic_energy": "S 89%", "motion": "stretches Ga–S antisymmetrically"}, {"frequency_cm-1": 301, "symmetry": "Au (∥ b)", "relative_intensity": 26, "raman_active": false, "kinetic_energy": "S 70%, Ga 28%", "motion": "stretches Ga–S"}, {"frequency_cm-1": 332, "symmetry": "Bu (⊥ b)", "relative_intensity": 51, "raman_active": false, "kinetic_energy": "S 74%, Ga 26%", "motion": "stretches Ga–S"}, {"frequency_cm-1": 345, "symmetry": "Au (∥ b)", "relative_intensity": 29, "raman_active": false, "kinetic_energy": "S 71%, Ga 28%", "motion": "stretches Ga–S"}, {"frequency_cm-1": 350, "symmetry": "Bg", "relative_intensity": null, "raman_active": true, "kinetic_energy": "S 97%", "motion": "stretches Ga–S symmetrically"}, {"frequency_cm-1": 352, "symmetry": "Ag", "relative_intensity": null, "raman_active": true, "kinetic_energy": "S 78%, Ga 22%", "motion": "stretches Ga–S symmetrically"}, {"frequency_cm-1": 353, "symmetry": "Bu (⊥ b)", "relative_intensity": 12, "raman_active": false, "kinetic_energy": "S 88%", "motion": "stretches Ga–S symmetrically"}, {"frequency_cm-1": 356, "symmetry": "Au (∥ b)", "relative_intensity": 28, "raman_active": false, "kinetic_energy": "S 92%", "motion": "stretches Ga–S symmetrically"}, {"frequency_cm-1": 365, "symmetry": "Ag", "relative_intensity": null, "raman_active": true, "kinetic_energy": "S 91%", "motion": "stretches Ga–S symmetrically"}, {"frequency_cm-1": 376, "symmetry": "Bg", "relative_intensity": null, "raman_active": true, "kinetic_energy": "S 66%, Ga 34%", "motion": "stretches Ga–S"}, {"frequency_cm-1": 379, "symmetry": "Bg", "relative_intensity": null, "raman_active": true, "kinetic_energy": "S 76%, Ga 24%", "motion": "stretches Ga–S"}, {"frequency_cm-1": 385, "symmetry": "Bu (⊥ b)", "relative_intensity": 100, "raman_active": false, "kinetic_energy": "S 67%, Ga 33%", "motion": "stretches Ga–S antisymmetrically"}, {"frequency_cm-1": 386, "symmetry": "Ag", "relative_intensity": null, "raman_active": true, "kinetic_energy": "S 69%, Ga 31%", "motion": "stretches Ga–S antisymmetrically"}, {"frequency_cm-1": 387, "symmetry": "Au (∥ b)", "relative_intensity": 20, "raman_active": false, "kinetic_energy": "S 69%, Ga 30%", "motion": "stretches Ga–S antisymmetrically"}]}, "structure": {"cell": {"a": 8.843, "b": 13.969, "c": 8.815, "beta": 90.31}, "sites": [["Sr", "4e", 0, 0.032, 0.25], ["Sr", "8f", 0.0962, 0.3643, 0.0042], ["Ga", "8f", 0.1819, 0.1615, 0.569], ["S", "8f", 0.0665, 0.139, 0.9672], ["S", "8f", 0.1768, 0.4529, 0.3257], ["S", "8f", 0.2093, 0.3118, 0.6691]], "relaxed_in": "r²SCAN", "starting_structure": "a guess, made by putting other elements into another crystal's structure, and relaxing or resizing it with learned potentials"}, "ground_state": {"method": "r²SCAN", "program": "dft", "energy_above_hull_meV_per_atom": 52, "magnetic_order": "none"}, "notes_on_the_results": {"notes": ["The second strongest line, at 190 cm⁻¹, is 80% as strong as the strongest, so a small error could make them change places.", "The Born charges, as means over directions and each element's atoms, are 2.59 for Sr, 2.38 for Ga and −2.09 for S. A line's dipole needn't follow from the mean Born charges, since their principal values run from 1.86 to 2.74 for Ga and from −2.91 to −1.47 for S."]}, "run_times": {"this_property": ["r²SCAN DFPT Γ-point phonons, permittivity and Born charges with their ground state (22 atoms, 16 k-points, further k-points of its own for the field's response): 44 s on 16 vCPUs (AMD EPYC)."]}}